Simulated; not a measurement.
{"material": "P4₂/mmc PtS(110) on Fd-3m ZnFe₂O₄(111)", "family": "junctions of semiconductors and insulators", "design": {"substrate": "ZnFe2O4", "film": "PtS", "fit": 1}, "method": "One abrupt interface between two stoichiometric slabs in vacuum, at 0 K, with the film strained to the substrate. Indices are on the axes of each space group's standard setting. Each crystal was relaxed beforehand in r²SCAN+rVV10 in VASP. The learned potential PET-MAD ranked its faces and endings, and with D3 chose the arrangement, and but for magnetic metals and some other magnets set the film's thinning and inner displacements and each slab's far face, which DFT holds as they are. r²SCAN+rVV10 in our DFT code (PAW, 480 eV, dipole correction) relaxed up to 6 Å on each side of the interface, and the same atoms of each slab alone, for up to three pairs of endings. The values are those of the pair with the highest work of separation less the cost of its two cuts, which is the potential's less what the bare slabs gain in DFT. Band edges are those of the unstrained bulk crystals in HSE06, plus any spin–orbit shift from r²SCAN in VASP, lined up by the atoms' potentials in each slab's middle, and followed to the interface along any field there.", "check_against_measurements": {"summary": "The valence offsets were compared with published measurements on 103 pairs, whatever face was measured, and the conduction offsets on 40, many of them derived from measured gaps. They were 0.91 and 0.93 eV off (root mean square). Half of the valence offsets were within 0.38 eV, but 19 missed by over 1 eV, and the worst by 3.9 eV. Sorted afterwards, those with a face that is said to be made neutral by a partly filled plane, or with a warning of a field, did no better than predicting no change, and those with a gap of over 6 eV were about 1.2 eV off. The work and the dipole are unchecked. About a fifth of the library was added after this comparison: most of its magnets, ordered alloys and semimetals, every crystal of over 24 atoms, and those with Pr, Nd or a noble gas.", "properties": {"valence offset": {"bar": "missed, with a mean error in a change of 0.92 eV, against a bar of 0.35 and 1.76 for predicting no change", "least_change_taken_as_resolved": "0.95 eV"}, "conduction offset": {"bar": "missed, with a mean error in a change of 0.70 eV, against a bar of 0.35 and 1.42 for predicting no change", "least_change_taken_as_resolved": "0.95 eV"}}}, "known_limit": "Our DFT code often warns that a k-mesh, which is shifted off Γ, lacks the crystal's symmetry. For 107 bulk crystals with that warning, the HSE06 gaps were within 0.1 eV of VASP's. Its effect on the slabs is untested.", "warnings": ["HSE06 can miss a magnet's gap by over 1 eV. It makes those of iron(III)'s and chromium(III)'s oxides too wide, and those of manganese(II)'s compounds too narrow.", "Nothing tests how far the two crystals would react in time, or whether this interface could be grown. Other faces, endings or oxygen contents can give very different values."], "caution": "Some of these results are doubtful; see the notes after them.", "substrate": {"formula": "ZnFe2O4", "space_group": "Fd-3m", "lattice_lengths_A": [8.375, 8.375, 8.446], "face": "(111)", "cells_in_the_ending": 2, "outer_planes_before_relaxing": "O, Fe at 1.3 Å, Zn₂ at 1.9 Å, O₇ at 2.6 Å", "on_the_relaxed_bare_face": "each element's outermost atom lies at a depth of 0.0 Å for O, 1.1 Å for Fe and 1.2 Å for Zn", "space_group_note": "The group is that without the spins. The cell was relaxed in a magnetic order of lower symmetry.", "hse06_gap_eV": 2.89, "r2scan_rvv10_gap_without_spin_orbit_coupling_eV": 0.92, "spin_orbit_coupling_included": false, "bare_ionisation_energy_eV": 7.07, "bare_electron_affinity_eV": 4.18}, "film": {"formula": "PtS", "space_group": "P4_2/mmc", "lattice_lengths_A": [3.476, 3.476, 6.121], "face": "(110)", "cells_in_the_ending": 1, "outer_planes_before_relaxing": "Pt, S₂ at 1.2 Å, Pt₂ at 2.5 Å (the cut goes through a plane of Pt₂, and leaves it partly filled, with Pt)", "on_the_relaxed_bare_face": "each element's outermost atom lies at a depth of 0.0 Å for S and 0.1 Å for Pt", "note": "The lattice lengths are the unstrained crystal's, and the bare levels the strained film's.", "hse06_gap_eV": 1.57, "r2scan_rvv10_gap_without_spin_orbit_coupling_eV": 0.8, "spin_orbit_coupling_included": true, "bare_ionisation_energy_eV": 6.28, "bare_electron_affinity_eV": 4.71}, "fit": "2 cells of PtS(110) on 2 of ZnFe₂O₄(111), with [001] along [1-10], in 61.1 Å² and 212 atoms; the film is strained by +4.9% and −3.3% in the plane and −0.9% along its normal", "values": {"valence_offset_eV": 1.12, "conduction_offset_eV": -0.2, "work_of_separation_J_per_m2": 1.23, "shortest_distance_across_A": 2.06, "interface_dipole_eV": 0.33, "alignment": "straddling (type I), with the lower conduction edge in PtS and the higher valence edge in PtS"}, "standard_errors": {}, "definitions": {"valence_offset_eV": "The film's valence edge less the substrate's.", "conduction_offset_eV": "The film's conduction edge less the substrate's.", "work_of_separation_J_per_m2": "The energy to part the interface into two relaxed slabs, with the film still strained.", "shortest_distance_across_A": "The shortest distance between an atom of the substrate and one of the film.", "interface_dipole_eV": "How far joining raises the film's levels against the substrate's, from where a common vacuum level puts them."}, "search": ["the learned potential PET-MAD, with D3's dispersion, relaxed 48 placings of 3 pairs of endings, and has a work of separation of 1.23 J/m² for this one", "ZnFe₂O₄(111) is made neutral by a partly filled outer plane, and ends, before relaxing and in 2 cells of its face, in O, Fe at 1.3 Å, Zn₂ at 1.9 Å, O₇ at 2.6 Å", "PtS ends, before relaxing and in one cell of its face, in Pt, S₂ at 1.2 Å, Pt₂ at 2.5 Å (the cut goes through a plane of Pt₂, and leaves it partly filled, with Pt)", "the potential has no spin, and was given Ga in place of Fe"], "other_endings": ["in the same DFT with ZnFe₂O₄ ending in O, Fe at 1.3 Å, Zn₂ at 1.9 Å, O₇ at 2.5 Å, which ranks 0.14 J/m² behind: valence offset +1.11 eV, conduction offset −0.21 eV, dipole +0.16 eV and work of separation 1.08 J/m², with a bare ionisation energy of 7.23 eV for ZnFe₂O₄ and Pt–O nearest across (its joined cell's furthest atom, of Pt, moved 1.47 Å; less sure, for a rearranged joined cell and a rearranged bare slab)", "in the same DFT with ZnFe₂O₄ ending in O, Zn at 0.7 Å, Fe at 1.3 Å, Zn at 1.9 Å, which ranks 0.21 J/m² behind: valence offset +1.42 eV, conduction offset +0.10 eV, dipole +0.64 eV and work of separation 1.01 J/m², with a bare ionisation energy of 7.07 eV for ZnFe₂O₄ and Pt–O nearest across (its joined cell's furthest atom, of Zn, moved 1.97 Å; less sure, for a rearranged joined cell and a rearranged bare slab)"], "bonding": "shortest distance across 2.06 Å (Pt–O, the film's atom first); contacts within 1.17 times their covalent radii and 0.7 Å of both atoms' shortest: Pt–O 4.9 per nm² at 2.06–2.20 Å, S–Fe 1.6 per nm² at 2.32 Å, S–Zn 4.9 per nm² at 2.41–2.60 Å, Pt–Fe 1.6 per nm² at 2.75 Å", "magnetism": ["bulk ZnFe₂O₄ is antiferromagnetic, with 4.1 µB on Fe, which came lowest from 2 collinear starts in VASP's r²SCAN before it was relaxed, by 27 meV for each magnetic atom; longer and non-collinear orders weren't tried, and the real crystal's may differ", "in our DFT code's spheres, which differ from VASP's, its magnetic atoms nearest the interface have 3.6 µB on Fe, against 3.4 µB on Fe at the bare face; inside the slab they have 3.9 µB on Fe", "ZnFe₂O₄'s cells are counted as magnetic ones, and its slab's moments needn't cancel", "ZnFe₂O₄'s edges leave out spin–orbit coupling", "with spins started as in the bulk, the joined cell has 0.0 µB, and its parts 0.0"], "moments_of_the_structures_atoms_bohr_magnetons": [0.28, 3.46, 0.0, -0.0, -0.07, -0.27, 0.08, 0.14, 0.03, -0.15, -0.12, 3.8, -3.69, -3.78, 3.65, -3.78, -3.8, -0.1, -0.04, 0.19, 0.02, 0.08, 0.14, -0.06, -0.11, 0.0, 0.0, 3.85, 3.84, 0.0, 0.0, -0.12, -0.1, 0.1, 0.11, 0.12, 0.12, -0.11, -0.1, 3.89, -3.89, -3.89, 3.89, -3.89, -3.9, -0.11, -0.11, 0.11, 0.11, 0.11, 0.11, -0.11, -0.11, -0.0, 0.0, 3.89, 3.9, -0.0, -0.0, -0.11, -0.11, 0.11, 0.11, 0.11, 0.11, -0.11, -0.11, 3.89, -3.89, -3.89, 3.89, -3.89, -3.89, -0.11, -0.11, 0.11, 0.11, 0.11, 0.11, -0.11, -0.11, -0.0, 0.0, 3.89, 3.89, 0.0, 0.0, -0.11, -0.11, 0.11, 0.11, 0.11, 0.11, -0.11, -0.11, 3.89, -3.9, -3.89, 3.89, -3.9, -3.89, -0.11, -0.11, 0.12, 0.11, 0.12, 0.1, -0.12, -0.12, 0.0, -0.0, 3.85, 3.87, 0.0, -0.0, -0.09, -0.08, 0.15, 0.1, 0.03, 0.14, -0.1, -0.05, 3.6, -3.7, -3.64, 3.81, -3.8, -3.82, -0.15, -0.21, -0.03, 0.15, 0.1, -0.19, -0.06, -0.01, 0.0, 3.58, 0.22, 0.0, -0.0, -0.0, 0.0, 0.0, 0.0, -0.0, 0.0, 0.0, 0.0, 0.0, 0.0, -0.0, 0.0, 0.0, 0.0, 0.0, 0.0, 0.0, 0.0, 0.0, -0.0, 0.0, 0.0, 0.0, 0.0, 0.0, 0.0, 0.0, 0.0, 0.01, 0.0, 0.02, 0.06, 0.01, -0.05, -0.0, -0.0, -0.0, -0.0, 0.0, -0.0, 0.0, 0.0, 0.0, -0.0, -0.0, -0.0, 0.0, 0.0, 0.0, 0.0, 0.0, 0.0, 0.0, 0.0, 0.0, 0.0, 0.0, 0.0, 0.0, 0.0, 0.0, 0.0, 0.0, -0.0, 0.0, 0.02, 0.0, -0.01, -0.0, 0.07], "structure": {"cell_A": [[5.922, 0.0, 0.0], [0.0, 10.315, 0.0], [0.0, 0.0, 60.48]], "symbols": "O Fe Zn Zn O O O O O O O Fe Fe Fe Fe Fe Fe O O O O O O O O Zn Zn Fe Fe Zn Zn O O O O O O O O Fe Fe Fe Fe Fe Fe O O O O O O O O Zn Zn Fe Fe Zn Zn O O O O O O O O Fe Fe Fe Fe Fe Fe O O O O O O O O Zn Zn Fe Fe Zn Zn O O O O O O O O Fe Fe Fe Fe Fe Fe O O O O O O O O Zn Zn Fe Fe Zn Zn O O O O O O O O Fe Fe Fe Fe Fe Fe O O O O O O O Zn Zn Fe O Pt S S Pt Pt S S Pt Pt S S Pt Pt S S Pt Pt S S Pt Pt S S Pt Pt S S Pt Pt S S Pt Pt S S Pt Pt S S Pt Pt S S Pt Pt S S Pt Pt S S Pt Pt S S Pt Pt S S Pt Pt S S Pt Pt S S Pt Pt S S Pt", "substrate_atoms": 140, "positions_from_the_learned_potential_A": [[3.69, 1.32, 7.06], [4.37, 2.42, 8.27], [1.46, 4.38, 9.1], [3.24, 10.26, 8.27], [4.48, 1.04, 9.62], [1.51, 6.21, 9.44], [5.76, 3.35, 9.2], [3.12, 3.44, 9.35], [2.8, 8.77, 9.36], [4.54, 6.1, 9.51], [1.61, 0.91, 9.6], [4.41, 4.43, 10.51], [0.09, 6.78, 10.56], [3.05, 7.05, 10.22], [1.71, 9.61, 10.66], [3.02, 1.81, 10.67], [0.08, 1.74, 10.53], [4.5, 2.75, 11.55], [1.43, 7.89, 11.46], [3.11, 5.35, 11.66], [5.81, 5.27, 11.71], [0.23, 0.15, 11.71], [2.92, 0.21, 11.84], [4.48, 7.67, 11.59], [1.5, 2.54, 11.68], [1.54, 4.41, 12.34], [4.54, 9.5, 12.3], [4.4, 6.14, 12.9], [1.49, 0.99, 12.98], [1.47, 7.86, 13.48], [4.45, 2.72, 13.52], [4.44, 4.57, 14.17], [1.48, 9.72, 14.17], [5.8, 6.93, 14.17], [3.08, 6.93, 14.17], [2.84, 1.77, 14.17], [0.12, 1.77, 14.17], [4.44, 9.58, 14.27], [1.48, 4.42, 14.27], [4.44, 7.85, 15.34], [5.92, 0.12, 15.34], [2.96, 0.12, 15.34], [1.48, 2.7, 15.34], [2.96, 5.27, 15.34], [5.92, 5.27, 15.34], [4.44, 6.13, 16.4], [1.48, 0.97, 16.4], [3.08, 8.78, 16.5], [5.8, 8.78, 16.5], [0.12, 3.62, 16.5], [2.84, 3.62, 16.5], [4.44, 0.82, 16.5], [1.48, 5.98, 16.5], [1.48, 7.84, 17.15], [4.44, 2.68, 17.15], [4.44, 9.55, 17.76], [1.48, 4.4, 17.76], [1.48, 0.95, 18.37], [4.44, 6.11, 18.37], [4.44, 7.97, 19.02], [1.48, 2.81, 19.02], [5.8, 0.01, 19.02], [3.08, 0.01, 19.02], [2.84, 5.17, 19.02], [0.12, 5.17, 19.02], [4.44, 2.66, 19.12], [1.48, 7.82, 19.12], [4.44, 0.94, 20.18], [5.92, 3.52, 20.18], [2.96, 3.52, 20.18], [1.48, 6.09, 20.18], [2.96, 8.67, 20.18], [5.92, 8.67, 20.18], [4.44, 9.53, 21.25], [1.48, 4.37, 21.25], [3.08, 1.86, 21.34], [5.8, 1.86, 21.34], [0.12, 7.02, 21.34], [2.84, 7.02, 21.34], [4.44, 4.22, 21.35], [1.48, 9.38, 21.35], [1.48, 0.92, 22.0], [4.44, 6.08, 22.0], [4.44, 2.64, 22.61], [1.48, 7.79, 22.61], [1.48, 4.35, 23.21], [4.44, 9.51, 23.21], [4.44, 1.05, 23.87], [1.48, 6.21, 23.87], [5.8, 3.41, 23.87], [3.08, 3.41, 23.87], [2.84, 8.57, 23.87], [0.12, 8.57, 23.87], [4.44, 6.06, 23.97], [1.48, 0.9, 23.97], [4.44, 4.34, 25.03], [5.92, 6.92, 25.03], [2.96, 6.92, 25.03], [1.48, 9.49, 25.03], [2.96, 1.76, 25.03], [5.92, 1.76, 25.03], [4.44, 2.61, 26.1], [1.48, 7.77, 26.1], [3.08, 5.26, 26.19], [5.8, 5.26, 26.19], [0.12, 0.1, 26.19], [2.84, 0.1, 26.19], [4.44, 7.62, 26.2], [1.48, 2.47, 26.2], [1.49, 4.33, 26.83], [4.44, 9.48, 26.83], [4.44, 6.03, 27.39], [1.46, 0.88, 27.44], [1.56, 7.83, 28.05], [4.54, 2.63, 28.05], [4.47, 4.49, 28.66], [1.55, 9.69, 28.72], [5.88, 6.8, 28.53], [3.16, 6.89, 28.66], [2.86, 1.75, 28.66], [0.19, 1.63, 28.83], [4.42, 9.49, 28.86], [1.52, 4.34, 28.79], [4.64, 7.73, 29.67], [0.13, 10.3, 30.1], [3.07, 0.18, 29.72], [1.55, 2.65, 29.84], [3.02, 5.27, 29.86], [0.04, 5.22, 29.73], [4.52, 6.12, 30.73], [1.72, 0.74, 30.99], [5.84, 8.6, 30.81], [0.16, 3.53, 30.93], [2.81, 3.59, 30.99], [4.45, 0.77, 31.06], [1.52, 5.94, 30.9], [0.39, 7.33, 32.13], [4.43, 2.68, 31.55], [1.28, 4.51, 32.13], [0.05, 5.69, 33.04], [0.65, 10.24, 53.42], [1.95, 3.29, 53.39], [4.9, 3.61, 53.4], [0.34, 2.2, 52.09], [3.32, 9.83, 52.12], [1.8, 0.84, 50.86], [4.72, 0.92, 50.88], [0.27, 9.91, 49.67], [3.24, 2.17, 49.66], [1.75, 3.47, 48.45], [4.71, 3.47, 48.45], [0.27, 2.18, 47.24], [3.23, 9.91, 47.23], [1.75, 0.89, 46.02], [4.71, 0.89, 46.02], [0.27, 9.91, 44.8], [3.23, 2.18, 44.8], [1.75, 3.47, 43.58], [4.71, 3.47, 43.58], [0.27, 2.18, 42.37], [3.23, 9.91, 42.36], [1.75, 0.89, 41.15], [4.71, 0.89, 41.15], [0.27, 9.91, 39.93], [3.23, 2.18, 39.93], [1.75, 3.47, 38.71], [4.71, 3.47, 38.71], [0.28, 2.18, 37.43], [3.22, 9.87, 37.47], [1.75, 0.84, 36.21], [4.75, 0.76, 36.27], [0.27, 9.87, 34.94], [3.34, 2.02, 35.01], [2.2, 3.83, 34.12], [5.08, 3.05, 33.94], [3.15, 9.99, 32.43], [0.65, 5.08, 53.42], [1.95, 8.45, 53.39], [4.9, 8.77, 53.4], [0.34, 7.36, 52.09], [3.32, 4.68, 52.12], [1.8, 5.99, 50.86], [4.72, 6.08, 50.88], [0.27, 4.75, 49.67], [3.24, 7.33, 49.66], [1.75, 8.63, 48.45], [4.71, 8.62, 48.45], [0.27, 7.34, 47.24], [3.23, 4.75, 47.23], [1.75, 6.05, 46.02], [4.71, 6.04, 46.02], [0.27, 4.76, 44.8], [3.23, 7.33, 44.8], [1.75, 8.63, 43.58], [4.71, 8.62, 43.58], [0.27, 7.34, 42.37], [3.23, 4.75, 42.36], [1.75, 6.05, 41.15], [4.71, 6.04, 41.15], [0.27, 4.76, 39.93], [3.23, 7.33, 39.93], [1.75, 8.63, 38.71], [4.71, 8.62, 38.71], [0.27, 7.38, 37.5], [3.25, 4.84, 37.58], [1.82, 6.15, 36.35], [4.74, 6.05, 36.32], [0.46, 4.65, 35.35], [3.27, 7.38, 34.93], [1.78, 8.66, 33.65], [4.64, 8.73, 33.62], [4.08, 5.06, 33.62]], "relaxed_positions_A": [[3.69, 1.32, 7.06], [4.37, 2.42, 8.27], [1.46, 4.38, 9.1], [3.24, 10.26, 8.27], [4.48, 1.04, 9.62], [1.51, 6.21, 9.44], [5.76, 3.35, 9.2], [3.12, 3.44, 9.35], [2.8, 8.77, 9.36], [4.54, 6.1, 9.51], [1.61, 0.91, 9.6], [4.41, 4.43, 10.51], [0.09, 6.78, 10.56], [3.05, 7.05, 10.22], [1.71, 9.61, 10.66], [3.02, 1.81, 10.67], [0.08, 1.74, 10.53], [4.5, 2.75, 11.55], [1.43, 7.89, 11.46], [3.11, 5.35, 11.66], [5.81, 5.27, 11.71], [0.23, 0.15, 11.71], [2.92, 0.21, 11.84], [4.48, 7.67, 11.59], [1.5, 2.54, 11.68], [1.54, 4.41, 12.34], [4.54, 9.5, 12.3], [4.4, 6.14, 12.9], [1.49, 0.99, 12.98], [1.47, 7.86, 13.48], [4.45, 2.72, 13.52], [4.44, 4.57, 14.17], [1.48, 9.72, 14.17], [5.8, 6.93, 14.17], [3.08, 6.93, 14.17], [2.84, 1.77, 14.17], [0.12, 1.77, 14.17], [4.44, 9.58, 14.27], [1.48, 4.42, 14.27], [4.44, 7.85, 15.34], [5.92, 0.12, 15.34], [2.96, 0.12, 15.34], [1.48, 2.7, 15.34], [2.96, 5.27, 15.34], [5.92, 5.27, 15.34], [4.44, 6.13, 16.4], [1.48, 0.97, 16.4], [3.08, 8.78, 16.5], [5.8, 8.78, 16.5], [0.12, 3.62, 16.5], [2.84, 3.62, 16.5], [4.44, 0.82, 16.5], [1.48, 5.98, 16.5], [1.48, 7.84, 17.15], [4.44, 2.68, 17.15], [4.44, 9.55, 17.76], [1.48, 4.4, 17.76], [1.48, 0.95, 18.37], [4.44, 6.11, 18.37], [4.44, 7.97, 19.02], [1.48, 2.81, 19.02], [5.8, 0.01, 19.02], [3.08, 0.01, 19.02], [2.84, 5.17, 19.02], [0.12, 5.17, 19.02], [4.44, 2.66, 19.12], [1.48, 7.82, 19.12], [4.44, 0.94, 20.18], [5.92, 3.52, 20.18], [2.96, 3.52, 20.18], [1.48, 6.09, 20.18], [2.96, 8.67, 20.18], [5.92, 8.67, 20.18], [4.44, 9.53, 21.25], [1.48, 4.37, 21.25], [3.08, 1.86, 21.34], [5.8, 1.86, 21.34], [0.12, 7.02, 21.34], [2.84, 7.02, 21.34], [4.44, 4.22, 21.35], [1.48, 9.38, 21.35], [1.48, 0.92, 22.0], [4.44, 6.08, 22.0], [4.44, 2.64, 22.61], [1.48, 7.79, 22.61], [1.48, 4.35, 23.21], [4.44, 9.51, 23.21], [4.44, 1.05, 23.87], [1.48, 6.21, 23.87], [5.8, 3.41, 23.87], [3.08, 3.41, 23.87], [2.84, 8.57, 23.87], [0.12, 8.57, 23.87], [4.44, 6.06, 23.97], [1.48, 0.9, 23.97], [4.44, 4.34, 25.03], [5.92, 6.92, 25.03], [2.96, 6.92, 25.03], [1.48, 9.49, 25.03], [2.96, 1.76, 25.03], [5.92, 1.76, 25.03], [4.44, 2.61, 26.1], [1.48, 7.77, 26.1], [3.08, 5.26, 26.19], [5.8, 5.26, 26.19], [0.12, 0.1, 26.19], [2.84, 0.1, 26.19], [4.44, 7.62, 26.2], [1.48, 2.47, 26.2], [1.48, 4.33, 26.84], [4.44, 9.47, 26.83], [4.42, 6.02, 27.43], [1.45, 0.87, 27.48], [1.56, 7.84, 28.05], [4.56, 2.61, 28.06], [4.47, 4.46, 28.69], [1.56, 9.66, 28.76], [5.89, 6.83, 28.55], [3.14, 6.89, 28.67], [2.91, 1.73, 28.7], [0.18, 1.63, 28.85], [4.44, 9.48, 28.82], [1.53, 4.33, 28.79], [4.65, 7.77, 29.7], [0.18, 10.33, 30.21], [3.12, 0.13, 29.74], [1.58, 2.65, 29.88], [3.02, 5.28, 29.93], [0.03, 5.21, 29.77], [4.51, 6.17, 30.74], [1.77, 0.72, 31.1], [5.87, 8.61, 30.84], [0.13, 3.53, 30.97], [2.82, 3.59, 31.04], [4.46, 0.78, 31.16], [1.51, 5.98, 30.95], [0.41, 7.36, 32.2], [4.43, 2.68, 31.61], [1.22, 4.54, 32.2], [-0.08, 5.68, 32.99], [0.66, 10.22, 53.45], [1.96, 3.27, 53.43], [4.91, 3.59, 53.44], [0.35, 2.18, 52.13], [3.33, 9.81, 52.15], [1.81, 0.81, 50.89], [4.73, 0.9, 50.91], [0.28, 9.89, 49.7], [3.25, 2.15, 49.69], [1.76, 3.45, 48.48], [4.72, 3.44, 48.48], [0.28, 2.16, 47.27], [3.24, 9.89, 47.26], [1.76, 0.87, 46.05], [4.72, 0.87, 46.05], [0.28, 9.89, 44.83], [3.24, 2.15, 44.83], [1.76, 3.45, 43.61], [4.72, 3.44, 43.61], [0.28, 2.16, 42.4], [3.24, 9.89, 42.39], [1.76, 0.87, 41.18], [4.72, 0.87, 41.18], [0.28, 9.89, 39.96], [3.24, 2.15, 39.96], [1.76, 3.45, 38.74], [4.72, 3.44, 38.74], [0.29, 2.14, 37.48], [3.24, 9.85, 37.51], [1.76, 0.82, 36.26], [4.77, 0.74, 36.31], [0.28, 9.85, 34.98], [3.35, 2.03, 35.09], [2.18, 3.78, 34.16], [5.05, 3.07, 34.0], [3.16, 10.0, 32.45], [0.66, 5.06, 53.45], [1.96, 8.42, 53.43], [4.91, 8.75, 53.44], [0.35, 7.33, 52.13], [3.33, 4.65, 52.15], [1.81, 5.97, 50.89], [4.73, 6.05, 50.91], [0.28, 4.73, 49.7], [3.25, 7.31, 49.69], [1.76, 8.6, 48.48], [4.72, 8.6, 48.48], [0.28, 7.31, 47.27], [3.24, 4.73, 47.26], [1.76, 6.03, 46.05], [4.72, 6.02, 46.05], [0.28, 4.74, 44.83], [3.24, 7.31, 44.83], [1.76, 8.6, 43.61], [4.72, 8.6, 43.61], [0.28, 7.31, 42.4], [3.24, 4.73, 42.39], [1.76, 6.03, 41.18], [4.72, 6.02, 41.18], [0.28, 4.74, 39.96], [3.24, 7.31, 39.96], [1.76, 8.6, 38.74], [4.72, 8.6, 38.74], [0.29, 7.37, 37.52], [3.26, 4.83, 37.6], [1.82, 6.13, 36.37], [4.75, 6.04, 36.34], [0.47, 4.62, 35.38], [3.28, 7.39, 34.98], [1.8, 8.67, 33.68], [4.66, 8.73, 33.65], [4.0, 5.05, 33.64]], "largest_force_eV_per_A": 0.07}, "notes_on_the_results": {"warnings": ["ZnFe₂O₄'s bare levels, and so the dipole, are those of its partly filled plane, and may be far from a real surface's. So may the line-up, where the crystals hardly bond.", "PtS's bare levels, and so the dipole, are those of its partly filled plane, and may be far from a real surface's. So may the line-up, where the crystals hardly bond.", "The joined cell has rearranged, moving an atom of Zn in ZnFe₂O₄ by 1.2 Å and an atom of Pt in PtS by 1.3 Å, and another search could end elsewhere.", "Alone, the slab of ZnFe₂O₄ has rearranged, moving an atom of Zn by 1.5 Å, much as in the joined cell. Its bare levels are that slab's, and the work is measured against it.", "Alone, the slab of PtS has rearranged, moving an atom of Pt by 1.3 Å. Its bare levels are that slab's, and the work is measured against it."]}, "run_times": ["structure search with the learned potential PET-MAD and D3 (212 atoms): 1,047 s on 16 vCPUs (AMD EPYC).", "r²SCAN+rVV10 potentials and edges of a bulk crystal in our DFT code, 2 runs (4 to 14 atoms): 8 to 14 s each on 16 vCPUs (AMD EPYC, Intel Xeon).", "HSE06 band edges of a bulk crystal in our DFT code, 2 runs (4 to 14 atoms): 8 to 39 s each on 16 vCPUs (Intel Xeon).", "r²SCAN+rVV10 relaxation of a slab in our DFT code, 4 runs (212 atoms): 1,675 to 3,698 s each on 60 vCPUs (AMD EPYC, Intel Xeon).", "r²SCAN+rVV10 single point of a slab in our DFT code, 3 runs (212 atoms): 436 to 910 s each on 60 vCPUs (AMD EPYC, Intel Xeon).", "r²SCAN+rVV10 relaxation of a slab in our DFT code, 4 runs (72 to 140 atoms): 134 to 1,815 s each on 16 vCPUs (AMD EPYC, Intel Xeon).", "r²SCAN+rVV10 single point of a slab in our DFT code, 4 runs (72 to 140 atoms): 52 to 202 s each on 16 vCPUs (AMD EPYC, Intel Xeon)."]}